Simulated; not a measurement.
{"formula": "LiSrAsS3", "space_group": "P2_1/c", "property": "band gap", "method": {"name": "HSE06, without phonons or spin–orbit coupling, but for the values that name the coupling", "program": "dft", "known_error": "In our tests on 150 semiconductors to which it gave 1 to 4 eV, HSE06 missed the measured gap by 0.3 eV on average, and was up to about 1 eV too narrow in ionic ones."}, "notes": ["HSE06's band edges were sought on its k-mesh, at points where the ground state's bands lie at or near their edges, and where its own levels pointed to a narrower gap. So a place that symmetry doesn't fix is usually taken from those bands, and is only rough.", "Coordinates of k are in the reciprocal axes of the conventional cell."], "values": {"band_gap_eV": 2.62, "gap_type": "indirect, but nearly direct", "valence_top_at": "near k = (0.33, 0, 0)", "conduction_bottom_at": "zone-boundary point k = (0.5, 0, 0)", "least_direct_gap_eV": 2.65, "least_direct_gap_at": "zone-boundary point k = (0.5, 0, 0)", "band_gap_with_spin_orbit_eV": 2.62}, "structure": {"cell": {"a": 5.974, "b": 12.209, "c": 7.788, "beta": 92.63}, "sites": [["Li", "4e", 0.2491, 0.227, 0.1387], ["Sr", "4e", 0.2595, 0.5726, 0.1662], ["As", "4e", 0.2205, 0.5987, 0.6658], ["S", "4e", 0.1503, 0.1318, 0.8552], ["S", "4e", 0.2369, 0.057, 0.3343], ["S", "4e", 0.3311, 0.7233, 0.8687]], "relaxed_in": "r²SCAN", "starting_structure": "a guess, made by putting other elements into another crystal's structure, and relaxing or resizing it with learned potentials"}, "ground_state": {"method": "r²SCAN", "program": "dft", "energy_above_hull_meV_per_atom": 0, "band_gap_eV": 2.09, "magnetic_order": "none"}, "notes_on_the_results": {"notes": ["At their nearest, the two edges' k-points lie 0.18 Å⁻¹ apart.", "Spin–orbit coupling doesn't change the gap in r²SCAN on this structure, and so is taken not to change HSE06's."]}, "run_times": {"this_property": ["HSE06 single point with band energies (24 atoms, 16 k-points, bands at 5 k-points): 53 s on 32 vCPUs (Intel Xeon).", "r²SCAN+SOC single point with band energies (24 atoms, 16 k-points, with a search for the band edges over many further k-points): 23 s on 16 vCPUs (AMD EPYC).", "Together these used 34 vCPU-minutes.", "Of these, the runs added for a study of the band edges with spin–orbit coupling (methods run: r²SCAN+SOC) used 6.1 vCPU-minutes.", "A calculation may also rest on runs that weren't added for it."]}}